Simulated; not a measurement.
{"formula": "Rh4Sn3P", "space_group": "Pm", "property": "orbital make-up of the electronic states", "method": {"name": "r²SCAN, with Löwdin's projections of the states", "program": "our DFT code", "known_error": "In our tests on 61 crystals, our DFT code and VASP agreed within 0.05 eV on a centre and 1 point on a share nine times in ten, but another choice of orbitals often changes a share by 10 to 60% of itself, and typically moves a centre by 0.1 eV, or by 0.3 for an early metal's d and 0.7 for a metal's p."}, "notes": ["Our DFT code projects the states on free atoms' orbitals, made orthogonal by Löwdin's method, and our own script averages over energy, so counts and shares are approximate.", "A shell's centre is the mean energy of the middle 80% of its filled states, over all its element's atoms, and its marks are the means around their 10% and 90% points. Its count includes its share of the bonds, so a formally empty shell has one too.", "Energies are from the Fermi level, and states are counted down to −12 eV, or −17 for Sn 5s, Sn 5p and P 3p. A shell may have gaps between its marks, so its centre is a mean and needn't be a level. Weight in a distant band can pull a mark far out, and the centre too.", "Densities of states are of both spins, and are converged to about 5%, except beside narrow peaks and in dips. Those at the Fermi level are averaged over about 0.1 eV, so beside a steep edge they take in its tail.", "The rest of the states lies in shells that aren't named, such as most elements' outer s, or in no orbital, as between the atoms. Most metals' empty p shells aren't projected on, so their neighbours' counts and shares take in part of that weight.", "These states are calculated without spin–orbit coupling, which would split Sn 5p."], "structure": {"cell": {"a": 5.823, "b": 3.673, "c": 6.53, "beta": 89.93}, "sites": [["Rh", "1a", 0, 0, 0], ["Rh", "1a", 0.4607, 0, 0.9409], ["Rh", "1b", -0.0104, 0.5, 0.4636], ["Rh", "1b", 0.4605, 0.5, 0.5677], ["Sn", "1a", 0.2832, 0, 0.321], ["Sn", "1a", 0.7702, 0, 0.6557], ["Sn", "1b", 0.6882, 0.5, 0.161], ["P", "1b", 0.1805, 0.5, 0.8199]], "relaxed_in": "r²SCAN", "starting_structure": "a guess, made by putting other elements into a known structure and scaling its cell"}, "values": {"filled_shells": {"Rh 4d": {"electrons_per_atom": 8.4, "centre_eV": -2.62, "lower_mark_eV": -4.9, "upper_mark_eV": -1.0}, "Sn 5s": {"electrons_per_atom": 1.4, "centre_eV": -7.74, "lower_mark_eV": -9.6, "upper_mark_eV": -3.3}, "Sn 5p": {"electrons_per_atom": 2.5, "centre_eV": -3.41, "lower_mark_eV": -6.9, "upper_mark_eV": -0.8}, "P 3p": {"electrons_per_atom": 3.3, "centre_eV": -4.47, "lower_mark_eV": -6.1, "upper_mark_eV": -1.3}}, "states_at_the_fermi_level_per_eV_per_atom": 0.45, "mean_states_per_eV_per_atom_in_ranges_from_the_fermi_level": {"−1.5 to 0 eV": 0.79, "−0.3 to 0 eV": 0.49, "0 to 0.3 eV": 0.31, "0 to 1.5 eV": 0.34}, "shares_at_the_fermi_level_percent": {"Rh 4d": 51, "Sn 5p": 28, "P 3p": 10, "Sn 5s": 4, "the rest": 6}, "states_at_the_fermi_level_per_eV_per_atom_of_its_element": {"Rh 4d": 0.46, "Sn 5s": 0.051, "Sn 5p": 0.34, "P 3p": 0.35}}, "ground_state": {"method": "r²SCAN", "program": "our DFT code", "energy_above_hull_meV_per_atom": 74, "magnetic_order": "none"}, "notes_on_the_results": {"notes": ["Within 1.5 eV of the Fermi level the density of states, per eV and atom and averaged over about 0.1 eV, is highest (1.52) at the lower end of that range. Within 1.5 eV of the Fermi level it is lowest (0.20) at +0.40 eV."]}, "run_times": {"this_property": ["Our DFT code, r²SCAN single point with density of states (8 atoms, 360 k-points, 1,980-point k-mesh for the density of states): 81 s on 16 vCPUs (Intel Xeon)."]}}